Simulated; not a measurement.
{"series": "Adsorption of the hydrides of Ge, As, Se and Br on Ir(111), with a quarter layer of O in fcc hollows (2×2)", "what_changes": "the element", "about": "These values are gathered from the members' own records, and the series may have further members that aren't given here. A pair of members is compared in the methods that have both. The methods disagree on it if two put it in opposite orders, each by more than any stated margin, and it's otherwise too close to tell if one is within that margin. Signs are counted likewise. A percentage is null where the mean size is within the margin. Agreement between methods doesn't show that they're right.", "quantities": [{"quantity": "adsorption energy, in eV", "methods_and_checks": ["Plane-wave PAW DFT, with one adsorbate in a periodic slab's cell. A learned potential proposed the poses, r²SCAN+rVV10 relaxed the best, and the other functionals took its lowest structure, which they relaxed again on metals and left as it was elsewhere, so another form may be lower in them. Each value is for the lowest structure found in which the adsorbate stays whole, counted from the clean slab and the free adsorbate, and is negative for binding. A member that reacted in every start, or in effect in its lowest structure, is missing. Reactions weren't searched for and no barrier was calculated, so a member with no remark on a lower product may be only metastable too. Members can also differ in their cell, as each one's coverage shows, and unlike surfaces in their slab's thickness and in how fully they're ended."], "members": [{"member": "GeH4", "note": "1.0 per nm²; no bond to the surface; the search also met a lower product of a reaction, at -2.55 eV in r²SCAN+rVV10; its class is unchecked against measurements", "r²SCAN+rVV10": -0.32, "rev-vdW-DF2": -0.24, "vdW-DF2": -0.22}, {"member": "AsH3", "note": "1.0 per nm²; As bonded to the surface's Ir at 2.38 Å; its class is unchecked against measurements", "r²SCAN+rVV10": -1.83, "rev-vdW-DF2": -1.56, "vdW-DF2": -0.99, "RPBE": -0.89}, {"member": "H2Se", "note": "1.0 per nm²; Se bonded to the surface's Ir at 2.46 Å; its class is unchecked against measurements", "r²SCAN+rVV10": -1.55, "rev-vdW-DF2": -1.38, "vdW-DF2": -0.91, "RPBE": -0.7}, {"member": "HBr", "note": "1.0 per nm²; Br bonded to the surface's Ir at 2.62 Å, hydrogen-bonded; the search also met a lower product of a reaction, at -1.44 eV in r²SCAN+rVV10; its class is unchecked against measurements", "r²SCAN+rVV10": -0.76, "vdW-DF2": -0.36, "RPBE": -0.03}], "agreement": {"margin": 0.05, "all methods": {"on_each_member's_sign": {"agree": 3, "disagree": 0, "too_close_to_tell": 1}, "on_each_pair's_order": {"agree": 6, "disagree": 0}}, "vdW-DF2 against r²SCAN+rVV10": {"on_each_member's_sign": {"agree": 4, "disagree": 0}, "on_each_pair's_order": {"agree": 6, "disagree": 0}, "mean_difference": 0.495, "mean_absolute_difference_as_percent_of_the_mean_size": 44.4, "mean_absolute_difference_in_changes_between_members_as_percent_of_their_mean_size": 46.2}, "rev-vdW-DF2 against r²SCAN+rVV10": {"on_each_member's_sign": {"agree": 3, "disagree": 0}, "on_each_pair's_order": {"agree": 3, "disagree": 0}, "mean_difference": 0.173, "mean_absolute_difference_as_percent_of_the_mean_size": 14.1, "mean_absolute_difference_in_changes_between_members_as_percent_of_their_mean_size": 12.6}, "RPBE against r²SCAN+rVV10": {"on_each_member's_sign": {"agree": 2, "disagree": 0, "too_close_to_tell": 1}, "on_each_pair's_order": {"agree": 3, "disagree": 0}, "mean_difference": 0.84, "mean_absolute_difference_as_percent_of_the_mean_size": 60.9, "mean_absolute_difference_in_changes_between_members_as_percent_of_their_mean_size": 19.6}}}]}